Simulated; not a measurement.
{"material": "Pbca PdSe₂(001) on C2/c V₂Se₉(110)", "family": "junctions of semiconductors and insulators", "design": {"substrate": "V2Se9", "film": "PdSe2", "fit": 1}, "method": "One abrupt interface between two stoichiometric slabs in vacuum, at 0 K, with the film strained to the substrate. Indices are on the axes of each space group's standard setting. Each crystal was relaxed beforehand in r²SCAN+rVV10 in VASP. The learned potential PET-MAD ranked its faces and endings, and with D3 chose the arrangement, and but for magnetic metals and some other magnets set the film's thinning and inner displacements and each slab's far face, which DFT holds as they are. r²SCAN+rVV10 in our DFT code (PAW, 480 eV, dipole correction) relaxed up to 6 Å on each side of the interface, and the same atoms of each slab alone, for up to three pairs of endings. The values are those of the pair with the highest work of separation less the cost of its two cuts, which is the potential's less what the bare slabs gain in DFT. Band edges are those of the unstrained bulk crystals in HSE06, plus any spin–orbit shift, lined up by the atoms' potentials in each slab's middle, and followed to the interface along any field there. The spin–orbit shifts of PdSe₂ are HSE06's own, on that build. They're how far the whole zone's edges move, against the mean potential, when the coupling is turned on. The spin–orbit shifts of V₂Se₉ are from r²SCAN in VASP.", "check_against_measurements": {"summary": "The valence offsets were compared with published measurements on 103 pairs, whatever face was measured, and the conduction offsets on 40, many of them derived from measured gaps. They were 0.91 and 0.93 eV off (root mean square). Half of the valence offsets were within 0.38 eV, but 19 missed by over 1 eV, and the worst by 3.9 eV. Sorted afterwards, those with a face that is said to be made neutral by a partly filled plane, or with a warning of a field, did no better than predicting no change, and those with a gap of over 6 eV were about 1.2 eV off. The work and the dipole are unchecked. About a fifth of the library was added after this comparison: most of its magnets, ordered alloys and semimetals, every crystal of over 24 atoms, and those with Pr, Nd or a noble gas.", "properties": {"valence offset": {"bar": "missed, with a mean error in a change of 0.92 eV, against a bar of 0.35 and 1.76 for predicting no change", "least_change_taken_as_resolved": "0.95 eV"}, "conduction offset": {"bar": "missed, with a mean error in a change of 0.70 eV, against a bar of 0.35 and 1.42 for predicting no change", "least_change_taken_as_resolved": "0.95 eV"}}}, "warnings": ["Nothing tests how far the two crystals would react in time, or whether this interface could be grown. Other faces, endings or oxygen contents can give very different values."], "caution": "Some of these results are doubtful; see the notes after them.", "substrate": {"formula": "V2Se9", "space_group": "C2/c", "lattice_lengths_A": [10.542, 12.554, 8.15], "face": "(110)", "cells_in_the_ending": 1, "outer_planes_before_relaxing": "Se, Se at 0.7 Å, VSe at 1.1 Å, Se₄ at 2.4 Å (the cut goes through a plane of Se₂, and leaves it partly filled, with Se)", "on_the_relaxed_bare_face": "each element's outermost atom lies at a depth of 0.0 Å for Se and 1.7 Å for V", "hse06_gap_eV": 1.51, "r2scan_rvv10_gap_without_spin_orbit_coupling_eV": 0.8, "spin_orbit_coupling_included": true, "bare_ionisation_energy_eV": 5.75, "bare_electron_affinity_eV": 4.24}, "film": {"formula": "PdSe2", "space_group": "Pbca", "lattice_lengths_A": [5.777, 5.901, 7.745], "face": "(001)", "cells_in_the_ending": 1, "outer_planes_before_relaxing": "Se₂, Pd₂ at 0.7 Å, Se₂ at 1.4 Å", "on_the_relaxed_bare_face": "each element's outermost atom lies at a depth of 0.0 Å for Se and 0.8 Å for Pd", "note": "The lattice lengths are the unstrained crystal's, and the bare levels the strained film's.", "hse06_gap_eV": 0.6, "r2scan_rvv10_gap_without_spin_orbit_coupling_eV": 0.07, "spin_orbit_coupling_included": true, "bare_ionisation_energy_eV": 5.01, "bare_electron_affinity_eV": 4.41}, "fit": "2 cells of PdSe₂(001) on 1 of V₂Se₉(110), with [1-10] along [001], in 66.6 Å² and 138 atoms; the film is strained by +1.2% and −3.4% in the plane and +2.7% along its normal", "values": {"valence_offset_eV": 0.35, "conduction_offset_eV": -0.56, "work_of_separation_J_per_m2": 0.28, "shortest_distance_across_A": 2.82, "interface_dipole_eV": -0.39, "alignment": "straddling (type I), with the lower conduction edge in PdSe₂ and the higher valence edge in PdSe₂"}, "standard_errors": {}, "definitions": {"valence_offset_eV": "The film's valence edge less the substrate's.", "conduction_offset_eV": "The film's conduction edge less the substrate's.", "work_of_separation_J_per_m2": "The energy to part the interface into two relaxed slabs, with the film still strained.", "shortest_distance_across_A": "The shortest distance between an atom of the substrate and one of the film.", "interface_dipole_eV": "How far joining raises the film's levels against the substrate's, from where a common vacuum level puts them."}, "search": ["the learned potential PET-MAD, with D3's dispersion, relaxed 32 placings, and has a work of separation of 0.32 J/m² for this one", "V₂Se₉ ends, before relaxing and in one cell of its face, in Se, Se at 0.7 Å, VSe at 1.1 Å, Se₄ at 2.4 Å (the cut goes through a plane of Se₂, and leaves it partly filled, with Se)", "PdSe₂ ends, before relaxing and in one cell of its face, in Se₂, Pd₂ at 0.7 Å, Se₂ at 1.4 Å"], "other_endings": [], "bonding": "shortest distance across 2.82 Å (Pd–Se, the film's atom first); contacts within 1.17 times their covalent radii and 0.7 Å of both atoms' shortest: Pd–Se 1.5 per nm² at 2.82 Å", "structure": {"cell_A": [[8.15, 0.0, 0.0], [-0.555, 8.178, 0.0], [0.0, 0.0, 60.48]], "symbols": "Se Se V Se Se Se Se Se V Se Se Se Se V Se Se Se Se Se V Se Se Se Se V Se Se Se Se Se V Se Se Se Se V Se Se Se Se Se V Se Se Se Se V Se Se Se Se Se V Se Se Se Se V Se Se Se Se Se V Se Se Se Se Pd Pd Se Se Se Se Pd Pd Se Se Se Se Pd Pd Se Se Se Se Pd Pd Se Se Se Se Pd Pd Se Se Se Se Pd Pd Se Se Se Se Pd Pd Se Se Se Se Pd Pd Se Se Se Se Pd Pd Se Se Se Se Pd Pd Se Se Se Se Pd Pd Se Se Se Se Pd Pd Se Se", "substrate_atoms": 66, "positions_from_the_learned_potential_A": [[5.01, 5.8, 6.85], [3.11, 3.16, 7.69], [5.43, 4.1, 8.51], [7.03, 5.81, 7.96], [1.71, 4.21, 9.27], [5.54, 1.68, 8.85], [2.64, 7.87, 9.43], [1.18, 0.81, 9.4], [3.16, 2.19, 10.03], [7.37, 3.02, 9.66], [4.41, 4.62, 10.47], [0.35, 6.11, 11.53], [6.15, 7.09, 11.54], [2.14, 0.2, 11.64], [4.25, 1.51, 12.18], [2.25, 2.63, 12.34], [7.84, 0.73, 12.49], [2.79, 6.32, 12.5], [6.31, 4.3, 13.66], [7.31, 6.61, 13.76], [1.61, 7.54, 14.13], [0.14, 4.53, 14.81], [5.24, 7.46, 14.91], [3.77, 4.44, 15.59], [6.21, 5.37, 15.95], [7.22, 7.68, 16.06], [2.58, 5.66, 17.22], [6.24, 3.07, 17.23], [3.7, 1.15, 17.43], [1.72, 2.32, 17.45], [3.79, 3.6, 18.08], [7.42, 4.9, 18.13], [5.0, 5.89, 18.19], [0.93, 7.55, 19.57], [7.21, 0.36, 19.63], [2.69, 1.66, 19.68], [4.77, 2.94, 20.31], [2.79, 4.11, 20.34], [0.25, 2.19, 20.54], [3.35, 7.78, 20.54], [6.86, 5.75, 21.71], [-0.28, 8.07, 21.81], [2.72, 0.82, 22.17], [0.69, 5.98, 22.86], [6.35, 0.74, 22.95], [4.32, 5.9, 23.64], [6.77, 6.83, 24.0], [0.18, 0.96, 24.1], [3.14, 7.18, 25.2], [6.76, 4.54, 25.28], [4.17, 2.68, 25.4], [2.18, 3.83, 25.57], [4.32, 5.1, 26.09], [-0.24, 6.34, 26.24], [5.56, 7.36, 26.21], [1.92, 0.75, 27.18], [7.13, 2.28, 28.42], [3.26, 3.13, 27.7], [5.25, 4.5, 28.37], [3.25, 5.62, 28.28], [0.97, 3.58, 29.04], [4.75, 1.03, 28.52], [7.09, 7.53, 29.79], [1.03, 1.13, 29.22], [3.26, 2.15, 29.99], [1.13, 7.17, 30.34], [6.15, 2.49, 53.63], [6.67, 7.43, 53.62], [-0.22, 5.47, 52.82], [3.83, 5.44, 52.82], [5.91, 4.31, 52.13], [4.83, 7.54, 52.12], [-0.27, 6.29, 49.73], [7.35, 1.34, 49.73], [6.1, 3.33, 48.99], [5.81, 7.42, 48.99], [4.32, 0.38, 48.22], [4.84, 5.32, 48.23], [6.22, 2.44, 45.77], [6.73, 7.38, 45.77], [-0.16, 5.38, 45.01], [3.92, 5.38, 45.01], [5.98, 4.24, 44.25], [4.9, 7.48, 44.25], [-0.28, 6.28, 41.8], [7.36, 1.33, 41.8], [6.1, 3.33, 41.03], [5.81, 7.42, 41.04], [4.32, 0.38, 40.27], [4.84, 5.32, 40.28], [6.22, 2.44, 37.82], [6.73, 7.38, 37.82], [-0.16, 5.38, 37.06], [3.92, 5.38, 37.06], [5.98, 4.26, 36.31], [4.9, 7.48, 36.32], [-0.37, 6.38, 33.89], [7.22, 1.46, 33.96], [5.98, 3.46, 33.23], [5.72, 7.51, 33.21], [4.25, 0.48, 32.51], [4.75, 5.42, 32.37], [1.8, 6.58, 53.63], [2.87, 3.34, 53.62], [4.14, 1.38, 52.82], [0.03, 1.35, 52.82], [2.11, 0.22, 52.13], [1.03, 3.45, 52.12], [4.08, 2.2, 49.73], [3.0, 5.43, 49.73], [1.75, 7.42, 48.99], [2.02, 3.33, 48.99], [-0.03, 4.47, 48.22], [1.04, 1.23, 48.23], [1.87, 6.52, 45.77], [2.93, 3.29, 45.77], [4.2, 1.29, 45.01], [0.13, 1.29, 45.01], [2.18, 0.16, 44.25], [1.1, 3.39, 44.25], [4.07, 2.19, 41.8], [3.01, 5.42, 41.8], [1.75, 7.42, 41.03], [2.02, 3.33, 41.04], [-0.03, 4.47, 40.27], [1.04, 1.23, 40.28], [1.87, 6.52, 37.82], [2.93, 3.29, 37.82], [4.2, 1.29, 37.06], [0.13, 1.29, 37.06], [2.18, 0.17, 36.31], [1.1, 3.4, 36.32], [3.96, 2.33, 33.97], [2.9, 5.57, 33.86], [1.63, 7.53, 33.08], [1.89, 3.46, 33.21], [-0.16, 4.54, 32.4], [0.91, 1.4, 32.46]], "relaxed_positions_A": [[5.01, 5.8, 6.85], [3.11, 3.16, 7.69], [5.43, 4.1, 8.51], [7.03, 5.81, 7.96], [1.71, 4.21, 9.27], [5.54, 1.68, 8.85], [2.64, 7.87, 9.43], [1.18, 0.81, 9.4], [3.16, 2.19, 10.03], [7.37, 3.02, 9.66], [4.41, 4.62, 10.47], [0.35, 6.11, 11.53], [6.15, 7.09, 11.54], [2.14, 0.2, 11.64], [4.25, 1.51, 12.18], [2.25, 2.63, 12.34], [7.84, 0.73, 12.49], [2.79, 6.32, 12.5], [6.31, 4.3, 13.66], [7.31, 6.61, 13.76], [1.61, 7.54, 14.13], [0.14, 4.53, 14.81], [5.24, 7.46, 14.91], [3.77, 4.44, 15.59], [6.21, 5.37, 15.95], [7.22, 7.68, 16.06], [2.58, 5.66, 17.22], [6.24, 3.07, 17.23], [3.7, 1.15, 17.43], [1.72, 2.32, 17.45], [3.79, 3.6, 18.08], [7.42, 4.9, 18.13], [5.0, 5.89, 18.19], [0.93, 7.55, 19.57], [7.21, 0.36, 19.63], [2.69, 1.66, 19.68], [4.77, 2.94, 20.31], [2.79, 4.11, 20.34], [0.25, 2.19, 20.54], [3.35, 7.78, 20.54], [6.86, 5.75, 21.71], [-0.28, 8.07, 21.81], [2.72, 0.82, 22.17], [0.69, 5.98, 22.86], [6.35, 0.74, 22.95], [4.32, 5.9, 23.64], [6.77, 6.83, 24.0], [0.18, 0.96, 24.1], [3.14, 7.16, 25.23], [6.8, 4.53, 25.3], [4.21, 2.66, 25.51], [2.22, 3.82, 25.56], [4.34, 5.11, 26.09], [-0.2, 6.38, 26.19], [5.57, 7.37, 26.22], [1.86, 0.85, 27.2], [7.07, 2.29, 28.73], [3.23, 3.09, 27.78], [5.25, 4.5, 28.38], [3.24, 5.62, 28.23], [0.99, 3.67, 29.11], [4.76, 1.04, 28.66], [7.19, 7.49, 29.78], [1.04, 1.21, 29.27], [3.26, 2.23, 30.08], [1.25, 7.22, 30.35], [6.12, 2.55, 53.67], [6.64, 7.48, 53.66], [-0.24, 5.53, 52.86], [3.8, 5.49, 52.86], [5.88, 4.37, 52.17], [4.8, 7.6, 52.17], [-0.3, 6.35, 49.77], [7.32, 1.4, 49.77], [6.07, 3.38, 49.03], [5.79, 7.47, 49.03], [4.29, 0.44, 48.26], [4.81, 5.38, 48.27], [6.19, 2.49, 45.82], [6.7, 7.43, 45.81], [-0.18, 5.44, 45.06], [3.89, 5.44, 45.06], [5.95, 4.3, 44.29], [4.87, 7.53, 44.29], [-0.31, 6.34, 41.84], [7.33, 1.39, 41.84], [6.07, 3.38, 41.07], [5.79, 7.47, 41.08], [4.29, 0.44, 40.31], [4.81, 5.38, 40.32], [6.19, 2.49, 37.86], [6.7, 7.43, 37.86], [-0.18, 5.44, 37.1], [3.89, 5.44, 37.1], [5.95, 4.32, 36.35], [4.86, 7.54, 36.35], [-0.33, 6.39, 33.93], [7.25, 1.5, 33.98], [6.01, 3.48, 33.22], [5.76, 7.53, 33.26], [4.3, 0.49, 32.54], [4.79, 5.46, 32.4], [1.77, 6.63, 53.67], [2.84, 3.39, 53.66], [4.11, 1.44, 52.86], [0.0, 1.4, 52.86], [2.08, 0.28, 52.17], [1.0, 3.51, 52.17], [4.05, 2.26, 49.77], [2.97, 5.48, 49.77], [1.72, 7.47, 49.03], [1.99, 3.38, 49.03], [-0.06, 4.52, 48.26], [1.01, 1.29, 48.27], [1.84, 6.58, 45.82], [2.91, 3.35, 45.81], [4.17, 1.35, 45.06], [0.1, 1.35, 45.06], [2.15, 0.21, 44.29], [1.08, 3.44, 44.29], [4.05, 2.25, 41.84], [2.98, 5.48, 41.84], [1.72, 7.47, 41.07], [1.99, 3.38, 41.08], [-0.06, 4.52, 40.31], [1.01, 1.29, 40.32], [1.84, 6.58, 37.86], [2.91, 3.35, 37.86], [4.17, 1.35, 37.1], [0.1, 1.35, 37.1], [2.15, 0.23, 36.34], [1.06, 3.46, 36.35], [3.99, 2.36, 33.99], [2.93, 5.58, 33.89], [1.67, 7.54, 33.12], [1.93, 3.47, 33.23], [-0.12, 4.56, 32.41], [0.95, 1.4, 32.47]], "largest_force_eV_per_A": 0.073}, "notes_on_the_results": {"warnings": ["Alone, the slab of V₂Se₉ has states deep in its gap, as a face that isn't fully reconstructed does. Its bare levels, the dipole and the work may therefore be far from a real surface's, and so may the line-up where the crystals hardly bond.", "The joined cell has next to no gap in r²SCAN, so the offsets depend on how the states there are filled.", "The joined cell has rearranged, moving an atom of Se in V₂Se₉ by 1.3 Å, and another search could end elsewhere.", "The comparison with measurements had no search of the whole zone, and took every spin–orbit shift from r²SCAN, so it doesn't test how the edges of PdSe₂ are found here."]}, "run_times": ["structure search with the learned potential PET-MAD and D3 (138 atoms): 218 s on 16 vCPUs (AMD EPYC).", "r²SCAN+rVV10 potentials and edges of a bulk crystal in our DFT code, 2 runs (12 to 22 atoms): 7 to 25 s each on 16 vCPUs (AMD EPYC, Intel Xeon).", "HSE06 band edges of a bulk crystal in our DFT code (22 atoms): 12 s on 60 vCPUs (AMD EPYC).", "HSE06 band edges of a bulk crystal in our DFT code (12 atoms): 19 s on 16 vCPUs (AMD EPYC).", "r²SCAN+rVV10 relaxation of a slab in our DFT code, 3 runs (66 to 138 atoms): 133 to 1,104 s each on 16 vCPUs (Intel Xeon).", "r²SCAN+rVV10 single point of a slab in our DFT code, 3 runs (66 to 138 atoms): 83 to 851 s each on 16 vCPUs (AMD EPYC, Intel Xeon).", "HSE06 band edges of V₂Se₉, at listed points and over the zone, in our DFT code (22 atoms): 34 s on 16 vCPUs (AMD EPYC).", "HSE06 band edges of PdSe₂, at listed points and over the zone, in our DFT code (12 atoms): 21 s on 16 vCPUs (AMD EPYC).", "HSE06 band edges of PdSe₂ over the zone, without and with spin–orbit coupling, each started from r²SCAN, in our DFT code (12 atoms): 339 s on 16 vCPUs (Intel Xeon)."]}